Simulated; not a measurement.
{"material": "Pnma Sr₂Si(001) on Fm-3m GeTe(100)", "family": "junctions of semiconductors and insulators", "design": {"substrate": "GeTe Fm-3m", "film": "Sr2Si", "fit": 1}, "method": "One abrupt interface between two stoichiometric slabs in vacuum, at 0 K, with the film strained to the substrate. Indices are on the axes of each space group's standard setting. Each crystal was relaxed beforehand in r²SCAN+rVV10 in VASP. The learned potential PET-MAD ranked its faces and endings, and with D3 chose the arrangement, and but for magnetic metals and some other magnets set the film's thinning and inner displacements and each slab's far face, which DFT holds as they are. r²SCAN+rVV10 in our DFT code (PAW, 480 eV, dipole correction) relaxed up to 6 Å on each side of the interface, and the same atoms of each slab alone, for up to three pairs of endings. The values are those of the pair with the highest work of separation less the cost of its two cuts, which is the potential's less what the bare slabs gain in DFT. Band edges are those of the unstrained bulk crystals in HSE06, plus any spin–orbit shift from r²SCAN in VASP, lined up by the atoms' potentials in each slab's middle, and followed to the interface along any field there.", "check_against_measurements": {"summary": "The valence offsets were compared with published measurements on 103 pairs, whatever face was measured, and the conduction offsets on 40, many of them derived from measured gaps. They were 0.91 and 0.93 eV off (root mean square). Half of the valence offsets were within 0.38 eV, but 19 missed by over 1 eV, and the worst by 3.9 eV. Sorted afterwards, those with a face that is said to be made neutral by a partly filled plane, or with a warning of a field, did no better than predicting no change, and those with a gap of over 6 eV were about 1.2 eV off. The work and the dipole are unchecked. About a fifth of the library was added after this comparison: most of its magnets, ordered alloys and semimetals, every crystal of over 24 atoms, and those with Pr, Nd or a noble gas.", "properties": {"valence offset": {"bar": "missed, with a mean error in a change of 0.92 eV, against a bar of 0.35 and 1.76 for predicting no change", "least_change_taken_as_resolved": "0.95 eV"}, "conduction offset": {"bar": "missed, with a mean error in a change of 0.70 eV, against a bar of 0.35 and 1.42 for predicting no change", "least_change_taken_as_resolved": "0.95 eV"}}}, "known_limit": "Our DFT code often warns that a k-mesh, which is shifted off Γ, lacks the crystal's symmetry. For 107 bulk crystals with that warning, the HSE06 gaps were within 0.1 eV of VASP's. Its effect on the slabs is untested.", "warnings": ["Spin–orbit coupling may close or invert GeTe's gap, which these edges don't allow for, so they may be out by a few tenths of an eV.", "Nothing tests how far the two crystals would react in time, or whether this interface could be grown. Other faces, endings or oxygen contents can give very different values."], "caution": "Some of these results are doubtful; see the notes after them.", "substrate": {"formula": "GeTe", "space_group": "Fm-3m", "lattice_lengths_A": [5.945, 5.945, 5.945], "face": "(100)", "cells_in_the_ending": 1, "outer_planes_before_relaxing": "GeTe, GeTe at 3.0 Å", "on_the_relaxed_bare_face": "each element's outermost atom lies at a depth of 0.0 Å for Te and 0.2 Å for Ge", "hse06_gap_eV": 0.28, "r2scan_rvv10_gap_without_spin_orbit_coupling_eV": 0.12, "spin_orbit_coupling_included": true, "bare_ionisation_energy_eV": 4.3, "bare_electron_affinity_eV": 4.02}, "film": {"formula": "Sr2Si", "space_group": "Pnma", "lattice_lengths_A": [8.091, 5.12, 9.56], "face": "(001)", "cells_in_the_ending": 1, "outer_planes_before_relaxing": "Sr, SrSi at 0.8 Å, SrSi at 2.5 Å", "on_the_relaxed_bare_face": "each element's outermost atom lies at a depth of 0.0 Å for Sr and 0.8 Å for Si", "note": "The lattice lengths are the unstrained crystal's, and the bare levels the strained film's.", "hse06_gap_eV": 0.79, "r2scan_rvv10_gap_without_spin_orbit_coupling_eV": 0.59, "spin_orbit_coupling_included": true, "bare_ionisation_energy_eV": 2.72, "bare_electron_affinity_eV": 1.93}, "fit": "3 cells of Sr₂Si(001) on 7 of GeTe(100), with [1-10] along [01-3], in 123.7 Å² and 202 atoms; the film is strained by +2.4% and −2.9% in the plane and +0.2% along its normal", "values": {"valence_offset_eV": -0.17, "conduction_offset_eV": 0.34, "work_of_separation_J_per_m2": 1.21, "shortest_distance_across_A": 2.41, "interface_dipole_eV": -1.75, "alignment": "straddling (type I), with the lower conduction edge in GeTe and the higher valence edge in GeTe"}, "standard_errors": {}, "definitions": {"valence_offset_eV": "The film's valence edge less the substrate's.", "conduction_offset_eV": "The film's conduction edge less the substrate's.", "work_of_separation_J_per_m2": "The energy to part the interface into two relaxed slabs, with the film still strained.", "shortest_distance_across_A": "The shortest distance between an atom of the substrate and one of the film.", "interface_dipole_eV": "How far joining raises the film's levels against the substrate's, from where a common vacuum level puts them."}, "search": ["the learned potential PET-MAD, with D3's dispersion, relaxed 32 placings, and has a work of separation of 1.28 J/m² for this one", "GeTe ends, before relaxing and in one cell of its face, in GeTe, GeTe at 3.0 Å", "Sr₂Si ends, before relaxing and in one cell of its face, in Sr, SrSi at 0.8 Å, SrSi at 2.5 Å"], "other_endings": [], "bonding": "shortest distance across 2.41 Å (Si–Ge, the film's atom first); contacts within 1.17 times their covalent radii and 0.7 Å of both atoms' shortest: Si–Ge 2.4 per nm² at 2.41–2.45 Å, Sr–Ge 5.7 per nm² at 3.05–3.65 Å, Sr–Te 8.1 per nm² at 3.21–3.62 Å", "structure": {"cell_A": [[4.204, 8.407, 0.0], [-12.611, 4.204, 0.0], [0.0, 0.0, 60.48]], "symbols": "Ge Te Ge Te Ge Te Ge Te Ge Te Ge Te Ge Te Ge Te Ge Te Ge Te Ge Te Ge Te Ge Te Ge Te Ge Te Ge Te Ge Te Ge Te Ge Te Ge Te Ge Te Ge Te Ge Te Ge Te Ge Te Ge Te Ge Te Ge Te Ge Te Ge Te Ge Te Ge Te Ge Te Ge Te Ge Te Ge Te Ge Te Ge Te Ge Te Ge Te Ge Te Ge Te Ge Te Ge Te Ge Te Ge Te Ge Te Ge Te Ge Te Ge Te Ge Te Ge Te Ge Te Ge Te Ge Te Ge Te Sr Si Sr Sr Si Sr Sr Si Sr Sr Si Sr Sr Si Sr Sr Si Sr Sr Si Sr Sr Si Sr Sr Si Sr Sr Si Sr Sr Si Sr Sr Si Sr Sr Si Sr Sr Si Sr Sr Si Sr Sr Si Sr Sr Si Sr Sr Si Sr Sr Si Sr Sr Si Sr Sr Si Sr Sr Si Sr Sr Si Sr Sr Si Sr Sr Si Sr Sr Si Sr Sr Si Sr Sr Si Sr Sr Si Sr Sr Si Sr", "substrate_atoms": 112, "positions_from_the_learned_potential_A": [[-6.3, 6.47, 7.6], [-8.41, 4.08, 7.43], [-8.41, 4.3, 10.26], [-6.3, 6.2, 10.38], [-6.31, 6.31, 13.41], [-8.41, 4.2, 13.41], [-8.41, 4.2, 16.38], [-6.31, 6.31, 16.38], [-6.31, 6.31, 19.35], [-8.41, 4.2, 19.35], [-8.41, 4.2, 22.32], [-6.31, 6.31, 22.32], [-6.14, 6.19, 25.23], [-8.38, 4.28, 25.48], [-8.37, 3.9, 28.28], [-6.33, 6.41, 28.04], [-6.3, 10.68, 7.6], [-8.41, 8.29, 7.43], [-8.41, 8.5, 10.26], [-6.3, 10.41, 10.38], [-6.31, 10.51, 13.41], [-8.41, 8.41, 13.41], [-8.41, 8.41, 16.38], [-6.31, 10.51, 16.38], [-6.31, 10.51, 19.35], [-8.41, 8.41, 19.35], [-8.41, 8.41, 22.32], [-6.31, 10.51, 22.32], [-6.28, 10.42, 25.33], [-8.41, 8.49, 25.26], [-8.41, 8.11, 27.88], [-6.3, 10.55, 28.36], [-2.1, 6.47, 7.6], [-4.2, 4.08, 7.43], [-4.21, 4.3, 10.26], [-2.1, 6.2, 10.38], [-2.1, 6.31, 13.41], [-4.2, 4.2, 13.41], [-4.2, 4.2, 16.38], [-2.1, 6.31, 16.38], [-2.1, 6.31, 19.35], [-4.2, 4.2, 19.35], [-4.2, 4.2, 22.32], [-2.1, 6.31, 22.32], [-2.24, 6.19, 25.38], [-4.19, 4.26, 25.27], [-3.32, 4.01, 29.32], [-2.22, 6.49, 28.45], [-6.3, 2.27, 7.6], [-4.2, 8.29, 7.43], [-4.21, 8.5, 10.26], [-2.1, 10.41, 10.38], [-2.1, 10.51, 13.41], [-4.2, 8.41, 13.41], [-4.2, 8.41, 16.38], [-2.1, 10.51, 16.38], [-2.1, 10.51, 19.35], [-4.2, 8.41, 19.35], [-4.2, 8.41, 22.32], [-2.1, 10.51, 22.32], [-2.14, 10.4, 25.29], [-4.21, 8.49, 25.27], [-4.92, 8.28, 29.35], [-6.2, 2.26, 28.42], [-10.51, 6.47, 7.6], [-8.41, 12.49, 7.43], [-0.0, 0.09, 10.26], [-10.51, 6.2, 10.38], [-10.51, 6.31, 13.41], [0.0, 0.0, 13.41], [0.0, 0.0, 16.38], [-10.51, 6.31, 16.38], [-10.51, 6.31, 19.35], [0.0, 0.0, 19.35], [0.0, 0.0, 22.32], [-10.51, 6.31, 22.32], [-10.57, 6.14, 25.23], [-0.0, 0.07, 25.27], [-8.31, 12.39, 29.23], [-10.5, 6.4, 28.26], [2.1, 6.47, 7.6], [0.0, 4.08, 7.43], [-0.0, 4.3, 10.26], [2.1, 6.2, 10.38], [2.1, 6.31, 13.41], [0.0, 4.2, 13.41], [0.0, 4.2, 16.38], [2.1, 6.31, 16.38], [2.1, 6.31, 19.35], [0.0, 4.2, 19.35], [0.0, 4.2, 22.32], [2.1, 6.31, 22.32], [2.14, 6.25, 25.23], [0.02, 4.3, 25.37], [0.12, 4.07, 28.06], [2.03, 6.45, 28.49], [-2.1, 2.27, 7.6], [0.0, 8.29, 7.43], [-0.0, 8.5, 10.26], [-2.1, 2.0, 10.38], [-2.1, 2.1, 13.41], [0.0, 8.41, 13.41], [0.0, 8.41, 16.38], [-2.1, 2.1, 16.38], [-2.1, 2.1, 19.35], [0.0, 8.41, 19.35], [0.0, 8.41, 22.32], [-2.1, 2.1, 22.32], [-2.07, 1.98, 25.3], [0.02, 8.48, 25.36], [-0.16, 8.21, 28.06], [-1.84, 2.12, 28.15], [-4.81, 2.48, 53.05], [-0.63, 7.91, 52.26], [-0.51, 2.11, 52.42], [-2.84, 9.54, 50.67], [-2.79, 3.72, 50.6], [1.04, 8.92, 49.83], [0.29, 2.58, 48.37], [-2.06, 10.02, 47.68], [-3.47, 3.27, 47.42], [0.01, 8.31, 45.94], [-1.4, 1.57, 45.68], [-3.7, 9.03, 45.0], [-4.4, 2.72, 43.56], [-0.7, 7.87, 42.89], [-0.69, 2.01, 42.63], [-2.77, 9.58, 41.14], [-2.75, 3.71, 40.88], [0.94, 8.85, 40.21], [0.24, 2.55, 38.77], [-2.06, 10.02, 38.09], [-3.47, 3.27, 37.83], [0.01, 8.31, 36.35], [-1.4, 1.57, 36.09], [-3.74, 9.01, 35.39], [-4.55, 2.62, 34.01], [-0.68, 7.79, 33.24], [-0.58, 2.12, 33.12], [-2.8, 9.39, 31.32], [-2.89, 3.6, 31.65], [1.21, 8.96, 30.77], [-7.61, 6.69, 53.05], [-7.64, 3.71, 52.26], [-3.32, 6.32, 52.42], [-9.84, 5.34, 50.67], [-5.59, 7.92, 50.6], [-5.96, 4.71, 49.83], [-2.51, 6.78, 48.37], [-9.06, 5.82, 47.68], [-6.27, 7.47, 47.42], [-7.0, 4.11, 45.94], [-4.21, 5.77, 45.68], [-10.71, 4.83, 45.0], [-7.2, 6.93, 43.56], [-7.71, 3.67, 42.89], [-3.49, 6.21, 42.63], [-9.78, 5.37, 41.14], [-5.55, 7.91, 40.88], [-6.06, 4.65, 40.21], [-2.57, 6.76, 38.77], [-9.06, 5.82, 38.09], [-6.27, 7.47, 37.83], [-7.0, 4.11, 36.35], [-4.21, 5.77, 36.09], [-10.72, 4.8, 35.38], [-7.35, 6.87, 33.98], [-7.71, 3.61, 33.27], [-3.45, 6.22, 33.11], [-9.84, 5.28, 31.29], [-5.67, 7.8, 31.62], [-5.98, 4.69, 30.73], [2.2, 6.69, 53.05], [-10.44, 7.91, 52.26], [-6.12, 10.52, 52.42], [-0.03, 5.34, 50.67], [-8.39, 12.12, 50.6], [-8.76, 8.92, 49.83], [-5.31, 10.98, 48.37], [0.75, 5.82, 47.68], [3.53, 7.47, 47.42], [-9.8, 8.31, 45.94], [-7.01, 9.97, 45.68], [-0.9, 4.83, 45.0], [2.6, 6.93, 43.56], [-10.51, 7.87, 42.89], [-6.29, 10.41, 42.63], [0.03, 5.37, 41.14], [-8.36, 12.12, 40.88], [-8.87, 8.85, 40.21], [-5.37, 10.96, 38.77], [0.75, 5.82, 38.09], [3.53, 7.47, 37.83], [-9.8, 8.31, 36.35], [-7.01, 9.97, 36.09], [-0.91, 4.85, 35.38], [2.44, 6.84, 33.95], [-10.47, 7.87, 33.22], [-6.21, 10.44, 33.09], [-0.19, 5.3, 31.01], [-8.41, 12.14, 31.64], [-8.64, 9.07, 30.73]], "relaxed_positions_A": [[-6.3, 6.47, 7.6], [-8.41, 4.08, 7.43], [-8.41, 4.3, 10.26], [-6.3, 6.2, 10.38], [-6.31, 6.31, 13.41], [-8.41, 4.2, 13.41], [-8.41, 4.2, 16.38], [-6.31, 6.31, 16.38], [-6.31, 6.31, 19.35], [-8.41, 4.2, 19.35], [-8.41, 4.2, 22.32], [-6.31, 6.31, 22.32], [-6.13, 6.17, 25.25], [-8.39, 4.21, 25.46], [-8.4, 3.85, 28.27], [-6.32, 6.36, 28.05], [-6.3, 10.68, 7.6], [-8.41, 8.29, 7.43], [-8.41, 8.5, 10.26], [-6.3, 10.41, 10.38], [-6.31, 10.51, 13.41], [-8.41, 8.41, 13.41], [-8.41, 8.41, 16.38], [-6.31, 10.51, 16.38], [-6.31, 10.51, 19.35], [-8.41, 8.41, 19.35], [-8.41, 8.41, 22.32], [-6.31, 10.51, 22.32], [-6.28, 10.4, 25.39], [-8.42, 8.43, 25.26], [-8.4, 8.07, 27.9], [-6.33, 10.47, 28.31], [-2.1, 6.47, 7.6], [-4.2, 4.08, 7.43], [-4.21, 4.3, 10.26], [-2.1, 6.2, 10.38], [-2.1, 6.31, 13.41], [-4.2, 4.2, 13.41], [-4.2, 4.2, 16.38], [-2.1, 6.31, 16.38], [-2.1, 6.31, 19.35], [-4.2, 4.2, 19.35], [-4.2, 4.2, 22.32], [-2.1, 6.31, 22.32], [-2.24, 6.2, 25.45], [-4.18, 4.2, 25.27], [-3.37, 3.99, 29.3], [-2.19, 6.41, 28.39], [-6.3, 2.27, 7.6], [-4.2, 8.29, 7.43], [-4.21, 8.5, 10.26], [-2.1, 10.41, 10.38], [-2.1, 10.51, 13.41], [-4.2, 8.41, 13.41], [-4.2, 8.41, 16.38], [-2.1, 10.51, 16.38], [-2.1, 10.51, 19.35], [-4.2, 8.41, 19.35], [-4.2, 8.41, 22.32], [-2.1, 10.51, 22.32], [-2.12, 10.41, 25.37], [-4.2, 8.43, 25.27], [-4.91, 8.24, 29.34], [-6.22, 2.2, 28.37], [-10.51, 6.47, 7.6], [-8.41, 12.49, 7.43], [-0.0, 0.09, 10.26], [-10.51, 6.2, 10.38], [-10.51, 6.31, 13.41], [0.0, 0.0, 13.41], [0.0, 0.0, 16.38], [-10.51, 6.31, 16.38], [-10.51, 6.31, 19.35], [0.0, 0.0, 19.35], [0.0, 0.0, 22.32], [-10.51, 6.31, 22.32], [-10.57, 6.13, 25.27], [0.0, -0.01, 25.26], [-8.33, 12.39, 29.18], [-10.51, 6.32, 28.22], [2.1, 6.47, 7.6], [0.0, 4.08, 7.43], [-0.0, 4.3, 10.26], [2.1, 6.2, 10.38], [2.1, 6.31, 13.41], [0.0, 4.2, 13.41], [0.0, 4.2, 16.38], [2.1, 6.31, 16.38], [2.1, 6.31, 19.35], [0.0, 4.2, 19.35], [0.0, 4.2, 22.32], [2.1, 6.31, 22.32], [2.14, 6.21, 25.32], [0.01, 4.24, 25.36], [0.09, 4.01, 28.07], [2.05, 6.39, 28.46], [-2.1, 2.27, 7.6], [0.0, 8.29, 7.43], [-0.0, 8.5, 10.26], [-2.1, 2.0, 10.38], [-2.1, 2.1, 13.41], [0.0, 8.41, 13.41], [0.0, 8.41, 16.38], [-2.1, 2.1, 16.38], [-2.1, 2.1, 19.35], [0.0, 8.41, 19.35], [0.0, 8.41, 22.32], [-2.1, 2.1, 22.32], [-2.06, 1.94, 25.32], [0.0, 8.43, 25.36], [-0.16, 8.2, 28.07], [-1.88, 2.06, 28.14], [-4.82, 2.48, 53.06], [-0.64, 7.91, 52.28], [-0.52, 2.11, 52.43], [-2.84, 9.54, 50.68], [-2.79, 3.71, 50.61], [1.04, 8.91, 49.85], [0.28, 2.58, 48.38], [-2.06, 10.02, 47.69], [-3.48, 3.27, 47.43], [0.0, 8.31, 45.95], [-1.41, 1.56, 45.69], [-3.71, 9.03, 45.01], [-4.41, 2.72, 43.57], [-0.71, 7.87, 42.9], [-0.69, 2.0, 42.64], [-2.77, 9.58, 41.16], [-2.76, 3.71, 40.89], [0.94, 8.85, 40.22], [0.23, 2.55, 38.78], [-2.06, 10.02, 38.11], [-3.48, 3.27, 37.84], [0.0, 8.31, 36.37], [-1.41, 1.56, 36.1], [-3.74, 9.02, 35.43], [-4.54, 2.63, 34.02], [-0.68, 7.78, 33.25], [-0.57, 2.11, 33.13], [-2.82, 9.37, 31.33], [-2.9, 3.6, 31.63], [1.23, 8.96, 30.8], [-7.62, 6.68, 53.06], [-7.64, 3.71, 52.28], [-3.32, 6.31, 52.43], [-9.85, 5.33, 50.68], [-5.6, 7.92, 50.61], [-5.97, 4.71, 49.85], [-2.52, 6.78, 48.38], [-9.07, 5.81, 47.69], [-6.28, 7.47, 47.43], [-7.0, 4.11, 45.95], [-4.21, 5.77, 45.69], [-10.72, 4.83, 45.01], [-7.21, 6.92, 43.57], [-7.71, 3.67, 42.9], [-3.5, 6.21, 42.64], [-9.78, 5.37, 41.16], [-5.56, 7.91, 40.89], [-6.07, 4.65, 40.22], [-2.57, 6.75, 38.78], [-9.07, 5.81, 38.11], [-6.28, 7.47, 37.84], [-7.0, 4.11, 36.37], [-4.21, 5.77, 36.1], [-10.73, 4.81, 35.42], [-7.36, 6.87, 34.01], [-7.7, 3.6, 33.29], [-3.48, 6.22, 33.13], [-9.83, 5.3, 31.3], [-5.72, 7.78, 31.6], [-5.97, 4.67, 30.76], [2.19, 6.68, 53.06], [-10.45, 7.91, 52.28], [-6.12, 10.52, 52.43], [-0.04, 5.33, 50.68], [-8.4, 12.12, 50.61], [-8.77, 8.91, 49.85], [-5.32, 10.98, 48.38], [0.74, 5.81, 47.69], [3.53, 7.47, 47.43], [-9.81, 8.31, 45.95], [-7.02, 9.97, 45.69], [-0.91, 4.83, 45.01], [2.6, 6.92, 43.57], [-10.52, 7.87, 42.9], [-6.3, 10.41, 42.64], [0.03, 5.37, 41.16], [-8.36, 12.11, 40.89], [-8.87, 8.85, 40.22], [-5.37, 10.96, 38.78], [0.74, 5.81, 38.11], [3.53, 7.47, 37.84], [-9.81, 8.31, 36.37], [-7.02, 9.97, 36.1], [-0.91, 4.85, 35.41], [2.46, 6.85, 33.97], [-10.47, 7.88, 33.23], [-6.2, 10.44, 33.11], [-0.21, 5.31, 31.06], [-8.4, 12.13, 31.62], [-8.61, 9.1, 30.76]], "largest_force_eV_per_A": 0.017}, "notes_on_the_results": {"warnings": ["The joined cell has rearranged, moving an atom of Ge in GeTe by 1.3 Å, and another search could end elsewhere."]}, "run_times": ["structure search with the learned potential PET-MAD and D3 (202 atoms): 224 s on 16 vCPUs (Intel Xeon).", "r²SCAN+rVV10 potentials and edges of a bulk crystal in our DFT code, 2 runs (2 to 12 atoms): 3 to 6 s each on 16 vCPUs (AMD EPYC).", "HSE06 band edges of a bulk crystal in our DFT code, 2 runs (2 to 12 atoms): 5 to 10 s each on 16 vCPUs (AMD EPYC).", "r²SCAN+rVV10 relaxation of a slab in our DFT code, 3 runs (90 to 202 atoms): 117 to 1,806 s each on 16 vCPUs (AMD EPYC, Intel Xeon).", "r²SCAN+rVV10 single point of a slab in our DFT code, 3 runs (90 to 202 atoms): 51 to 513 s each on 16 vCPUs (AMD EPYC)."]}